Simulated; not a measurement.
{"formula": "LaCmZr2O7", "space_group": "Imma", "property": "effective masses", "method": {"name": "r²SCAN without spin–orbit coupling or phonons, as the bare bands' conductivity masses, averaged over each edge's carriers at 300 K", "program": "The DFT code and BoltzTraP2 26.3.1"}, "notes": ["A carrier's mass is the harmonic mean over directions.", "The distance to the next band is the least at one k-point, among the states within 0.1 eV of the edge.", "The moments are held in their order, which a real crystal may have lost at 300 K. Another order, even of nearly the same energy, can halve or double a heavy mass.", "In reality an actinide's 5f bands are much changed by spin–orbit coupling and by correlation, which are left out, so the figures for any edge that is made of them are only a rough guide.", "Coordinates of k are in the reciprocal axes of the conventional cell.", "The remaining notes are on the crystal's structure and ground state.", "Nearly all the compounds of Cm from which the hull is built are copies of like elements' compounds, so a missing competing phase is likelier than usual.", "The gap in r²SCAN is typically 20 to 30% too narrow, by our tests.", "With spin–orbit coupling a gap in r²SCAN is usually too narrow, so it needn't be nearer the real one than the gap without.", "r²SCAN can choose the wrong magnetic order, or give one to a crystal that really has none."], "caution": "Some of these results are doubtful; see the notes after them.", "structure": {"cell": {"a": 7.6, "b": 7.594, "c": 10.746}, "sites": [["La", "4a", 0, 0, 0], ["Cm", "4c", 0.25, 0.25, 0.25], ["Zr", "4b", 0, 0, 0.5], ["Zr", "4d", 0.25, 0.25, 0.75], ["O", "4e", 0, 0.25, 0.1294], ["O", "4e", 0, 0.25, 0.4166], ["O", "4e", 0, 0.25, 0.8329], ["O", "16j", 0.2073, 0.0406, 0.6259]], "relaxed_in": "r²SCAN", "starting_structure": "a guess, made by putting other elements into another crystal's structure, with its cell estimated from like compounds, by learned potentials and a fit to DFT's volumes"}, "values": {"electron_mass_mₑ": 0.81, "electron_masses_by_direction_mₑ": {"along b": 0.74, "along c": 0.82, "along a": 0.89}, "electron_density_of_states_mass_mₑ": 0.77, "effective_density_of_conduction_states_at_300_K_per_cm3": 1.7e+19, "conduction_bottom_at": "Γ", "distance_to_the_next_conduction_band_of_its_spin_eV": 0.6, "hole_mass_mₑ": 7.7, "hole_masses_by_direction_mₑ": {"along b": 5.6, "along c": 7.4, "along a": 14}, "hole_density_of_states_mass_mₑ": 14, "effective_density_of_valence_states_at_300_K_per_cm3": 1.2e+21, "valence_top_at": "near k = (0.54, 0.34, 0.39)", "distance_to_the_next_valence_band_of_its_spin_eV": 0.36}, "ground_state": {"method": "r²SCAN", "program": "dft", "energy_above_hull_meV_per_atom": 0, "magnetic_order": "antiferromagnetic"}, "notes_on_the_results": {"on_the_method": {"known_error": "We have no test on magnets or on bands as narrow as its holes', whose masses depend strongly on the functional, and whose real carriers often hop as small polarons."}}, "run_times": {"this_property": ["r²SCAN single point with band energies, 6 runs (22 atoms, 5×5×5 k-mesh, spin-polarised): from 32 s (bands at 1 k-point) to 2.7 min (bands at 320 k-points) on 16 vCPUs (Intel Xeon), summing to 9.7 min.", "BoltzTraP2, band interpolation and Boltzmann transport (22 atoms, 8 bands, 424 irreducible k-points): 7 s on 4 vCPUs (Intel Xeon).", "Together these used 2.6 vCPU-hours."]}}